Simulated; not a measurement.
{"material": "P4/nmm WO₃(001) on Pcca BiGaO₃(001)", "family": "junctions of semiconductors and insulators", "design": {"substrate": "BiGaO3", "film": "WO3", "fit": 1}, "method": "One abrupt interface between two stoichiometric slabs in vacuum, at 0 K, with the film strained to the substrate. Indices are on the axes of each space group's standard setting. Each crystal was relaxed beforehand in r²SCAN+rVV10 in VASP. The learned potential PET-MAD ranked its faces and endings, and with D3 chose the arrangement, and but for magnetic metals and some other magnets set the film's thinning and inner displacements and each slab's far face, which DFT holds as they are. r²SCAN+rVV10 in our DFT code (PAW, 480 eV, dipole correction) relaxed up to 6 Å on each side of the interface, and the same atoms of each slab alone, for up to three pairs of endings. The values are those of the pair with the highest work of separation less the cost of its two cuts, which is the potential's less what the bare slabs gain in DFT. Band edges are those of the unstrained bulk crystals in HSE06, plus any spin–orbit shift from r²SCAN in VASP, lined up by the atoms' potentials in each slab's middle, and followed to the interface along any field there.", "check_against_measurements": {"summary": "The valence offsets were compared with published measurements on 103 pairs, whatever face was measured, and the conduction offsets on 40, many of them derived from measured gaps. They were 0.91 and 0.93 eV off (root mean square). Half of the valence offsets were within 0.38 eV, but 19 missed by over 1 eV, and the worst by 3.9 eV. Sorted afterwards, those with a face that is said to be made neutral by a partly filled plane, or with a warning of a field, did no better than predicting no change, and those with a gap of over 6 eV were about 1.2 eV off. The work and the dipole are unchecked. About a fifth of the library was added after this comparison: most of its magnets, ordered alloys and semimetals, every crystal of over 24 atoms, and those with Pr, Nd or a noble gas.", "properties": {"valence offset": {"bar": "missed, with a mean error in a change of 0.92 eV, against a bar of 0.35 and 1.76 for predicting no change", "least_change_taken_as_resolved": "0.95 eV"}, "conduction offset": {"bar": "missed, with a mean error in a change of 0.70 eV, against a bar of 0.35 and 1.42 for predicting no change", "least_change_taken_as_resolved": "0.95 eV"}}}, "warnings": ["Nothing tests whether the two crystals would react, or whether this interface could be grown. Other faces, endings or oxygen contents can give very different values."], "caution": "Some of these results are doubtful; see the notes after them.", "substrate": {"formula": "BiGaO3", "space_group": "Pcca", "lattice_lengths_A": [5.413, 5.143, 9.878], "face": "(001)", "cells_in_the_ending": 1, "outer_planes_before_relaxing": "O, BiGa at 1.2 Å, O₂ at 2.0 Å, O₂ at 3.0 Å", "hse06_gap_eV": 2.94, "r2scan_rvv10_gap_without_spin_orbit_coupling_eV": 2.34, "spin_orbit_coupling_included": true, "bare_ionisation_energy_eV": 7.14, "bare_electron_affinity_eV": 4.2}, "film": {"formula": "WO3", "space_group": "P4/nmm", "lattice_lengths_A": [5.302, 5.302, 3.92], "face": "(001)", "cells_in_the_ending": 1, "outer_planes_before_relaxing": "O, WO₄ at 2.0 Å, W at 2.3 Å", "note": "The lattice lengths are the unstrained crystal's, and the bare levels the strained film's.", "hse06_gap_eV": 1.66, "r2scan_rvv10_gap_without_spin_orbit_coupling_eV": 0.94, "spin_orbit_coupling_included": true, "bare_ionisation_energy_eV": 8.64, "bare_electron_affinity_eV": 6.98}, "fit": "1 cell of WO₃(001) on 1 of BiGaO₃(001), with [010] along [010], in 27.8 Å² and 88 atoms; the film is strained by +2.1% and −3.0% in the plane and +1.1% along its normal", "values": {"valence_offset_eV": -1.34, "conduction_offset_eV": -2.62, "work_of_separation_J_per_m2": 1.43, "shortest_distance_across_A": 2.01, "interface_dipole_eV": 0.16, "alignment": "staggered (type II), with the lower conduction edge in WO₃ and the higher valence edge in BiGaO₃"}, "standard_errors": {"valence_offset_eV": 0.2, "conduction_offset_eV": 0.2, "interface_dipole_eV": 0.2}, "definitions": {"valence_offset_eV": "The film's valence edge less the substrate's.", "conduction_offset_eV": "The film's conduction edge less the substrate's.", "work_of_separation_J_per_m2": "The energy to part the interface into two relaxed slabs, with the film still strained.", "shortest_distance_across_A": "The shortest distance between an atom of the substrate and one of the film.", "interface_dipole_eV": "How far joining raises the film's levels against the substrate's, from where a common vacuum level puts them.", "standard_errors": "Rough allowances for tied endings, a field in a slab, charge in r²SCAN's bands or a semimetal's gap on the k-mesh. They aren't statistical, and leave out the method's own error."}, "search": ["the learned potential PET-MAD, with D3's dispersion, relaxed 32 placings, and has a work of separation of 1.31 J/m² for this one", "BiGaO₃ ends, before relaxing and in one cell of its face, in O, BiGa at 1.2 Å, O₂ at 2.0 Å, O₂ at 3.0 Å", "WO₃ ends, before relaxing and in one cell of its face, in O, WO₄ at 2.0 Å, W at 2.3 Å"], "other_endings": [], "bonding": "shortest distance across 2.01 Å (O–Ga, the film's atom first); contacts within 1.17 times their covalent radii and 0.7 Å of both atoms' shortest: O–Ga 3.6 per nm² at 2.01 Å, W–O 3.6 per nm² at 2.03 Å", "structure": {"cell_A": [[5.143, 0.0, 0.0], [0.0, 5.413, 0.0], [0.0, 0.0, 57.6]], "symbols": "O Ga Bi O O O O Bi Ga O O Ga Bi O O O O Bi Ga O O Ga Bi O O O O Bi Ga O O Ga Bi O O O O Bi Ga O O W O O O O W O O W O O O O W O O W O O O O W O O W O O O O W O O W O O O O W O O W O O O O W O", "substrate_atoms": 40, "positions_from_the_learned_potential_A": [[3.4, 3.03, 7.14], [2.71, 2.04, 8.48], [4.87, 4.15, 8.15], [0.92, 2.18, 8.8], [3.63, 0.54, 9.07], [3.62, 3.26, 9.76], [0.88, 4.85, 10.26], [5.06, 1.34, 10.57], [2.45, 4.16, 10.91], [1.88, 2.68, 11.92], [3.31, 5.4, 11.98], [2.57, 1.35, 13.03], [0.0, 4.06, 13.3], [1.19, 0.51, 13.92], [3.96, 2.19, 13.92], [3.96, 4.9, 14.93], [1.19, 3.22, 14.93], [0.0, 1.35, 15.55], [2.57, 4.06, 15.82], [3.29, 2.71, 16.89], [1.85, 0.0, 16.89], [2.57, 1.35, 17.97], [0.0, 4.06, 18.24], [1.19, 2.19, 18.86], [3.96, 0.51, 18.86], [3.96, 3.22, 19.87], [1.19, 4.9, 19.87], [0.0, 1.35, 20.49], [2.57, 4.06, 20.75], [1.84, 2.7, 21.81], [3.25, 0.02, 21.81], [2.68, 1.44, 22.91], [0.12, 4.15, 23.17], [1.54, 0.53, 24.06], [4.25, 2.21, 23.5], [4.14, 5.02, 24.82], [1.42, 3.28, 24.66], [0.19, 1.49, 25.47], [2.51, 4.49, 25.53], [1.63, 0.17, 26.73], [1.25, 0.43, 50.46], [1.26, 0.43, 48.78], [5.11, 1.84, 48.49], [5.06, 4.5, 48.48], [2.52, 4.43, 48.49], [2.58, 1.78, 48.49], [3.83, 3.14, 48.06], [1.25, 0.44, 46.38], [3.82, 3.14, 46.34], [1.25, 0.43, 44.63], [5.12, 1.8, 44.35], [5.09, 4.51, 44.35], [2.52, 4.48, 44.34], [2.55, 1.78, 44.35], [3.82, 3.14, 44.06], [1.25, 0.43, 42.41], [3.82, 3.14, 42.32], [1.25, 0.43, 40.67], [5.12, 1.8, 40.38], [5.09, 4.51, 40.38], [2.52, 4.48, 40.38], [2.55, 1.78, 40.39], [3.82, 3.14, 40.1], [1.25, 0.43, 38.45], [3.82, 3.14, 38.36], [1.25, 0.43, 36.71], [5.12, 1.8, 36.42], [5.09, 4.51, 36.42], [2.52, 4.48, 36.42], [2.55, 1.78, 36.42], [3.82, 3.14, 36.14], [1.25, 0.43, 34.49], [3.82, 3.14, 34.39], [1.25, 0.43, 32.74], [5.12, 1.8, 32.46], [5.09, 4.51, 32.46], [2.52, 4.48, 32.46], [2.55, 1.78, 32.46], [3.84, 3.14, 32.22], [1.03, 0.46, 30.47], [3.95, 3.1, 30.46], [1.16, 0.11, 28.74], [0.13, 1.9, 28.21], [4.76, 4.62, 28.43], [2.2, 4.08, 28.87], [2.73, 1.43, 28.75], [3.73, 2.86, 28.42], [3.31, 3.11, 26.69]], "relaxed_positions_A": [[3.4, 3.03, 7.14], [2.71, 2.04, 8.48], [4.87, 4.15, 8.15], [0.92, 2.18, 8.8], [3.63, 0.54, 9.07], [3.62, 3.26, 9.76], [0.88, 4.85, 10.26], [5.06, 1.34, 10.57], [2.45, 4.16, 10.91], [1.88, 2.68, 11.92], [3.31, 5.4, 11.98], [2.57, 1.35, 13.03], [0.0, 4.06, 13.3], [1.19, 0.51, 13.92], [3.96, 2.19, 13.92], [3.96, 4.9, 14.93], [1.19, 3.22, 14.93], [0.0, 1.35, 15.55], [2.57, 4.06, 15.82], [3.29, 2.71, 16.89], [1.85, 0.0, 16.89], [2.57, 1.35, 17.97], [0.0, 4.06, 18.24], [1.19, 2.19, 18.86], [3.96, 0.51, 18.86], [3.96, 3.22, 19.87], [1.19, 4.9, 19.87], [0.0, 1.35, 20.49], [2.57, 4.06, 20.75], [1.83, 2.7, 21.82], [3.24, -0.0, 21.85], [2.68, 1.45, 22.91], [0.1, 4.16, 23.16], [1.57, 0.53, 24.1], [4.24, 2.23, 23.51], [4.14, 5.05, 24.82], [1.41, 3.29, 24.65], [0.17, 1.51, 25.45], [2.49, 4.54, 25.48], [1.61, 0.15, 26.76], [1.26, 0.41, 50.43], [1.27, 0.41, 48.75], [5.13, 1.82, 48.46], [5.07, 4.48, 48.44], [2.53, 4.41, 48.46], [2.59, 1.76, 48.46], [3.84, 3.12, 48.02], [1.26, 0.42, 46.34], [3.83, 3.12, 46.31], [1.26, 0.41, 44.6], [5.13, 1.78, 44.31], [5.1, 4.49, 44.31], [2.53, 4.46, 44.31], [2.56, 1.76, 44.32], [3.83, 3.12, 44.03], [1.26, 0.41, 42.38], [3.83, 3.12, 42.28], [1.26, 0.41, 40.64], [5.13, 1.78, 40.35], [5.1, 4.49, 40.35], [2.53, 4.46, 40.35], [2.56, 1.76, 40.35], [3.83, 3.12, 40.07], [1.26, 0.41, 38.42], [3.83, 3.12, 38.32], [1.26, 0.41, 36.67], [5.13, 1.78, 36.39], [5.1, 4.49, 36.39], [2.53, 4.46, 36.39], [2.56, 1.76, 36.39], [3.83, 3.12, 36.1], [1.26, 0.41, 34.46], [3.83, 3.12, 34.36], [1.26, 0.41, 32.71], [5.13, 1.78, 32.43], [5.1, 4.49, 32.43], [2.53, 4.46, 32.43], [2.56, 1.76, 32.43], [3.85, 3.11, 32.18], [1.06, 0.45, 30.5], [3.97, 3.08, 30.43], [1.16, 0.14, 28.74], [0.11, 1.91, 28.22], [4.76, 4.63, 28.44], [2.21, 4.1, 28.88], [2.7, 1.46, 28.73], [3.72, 2.89, 28.38], [3.31, 3.14, 26.65]], "largest_force_eV_per_A": 0.046}, "notes_on_the_results": {"known_limit": "An outer plane is only partly filled on WO₃(001) (which keeps O of a plane of O₂) and BiGaO₃(001) (which keeps O of a plane of O₂). Such a face's bare levels may be far from a real surface's, and so may the line-up where the crystals hardly bond. The comparison with measurements didn't count these among its partly filled polar planes.", "warnings": ["In r²SCAN's narrower gaps the two crystals' bands overlap, so charge that passes between them may make the offsets too small."]}, "run_times": ["structure search with the learned potential PET-MAD and D3 (88 atoms): 217 s on 16 vCPUs (AMD EPYC).", "r²SCAN+rVV10 potentials and edges of a bulk crystal in our DFT code, 2 runs (8 to 20 atoms): 7 to 8 s each on 16 vCPUs (AMD EPYC, Intel Xeon).", "HSE06 band edges of a bulk crystal in our DFT code (20 atoms): 26 s on 60 vCPUs (AMD EPYC).", "HSE06 band edges of a bulk crystal in our DFT code (8 atoms): 5 s on 16 vCPUs (AMD EPYC).", "r²SCAN+rVV10 relaxation of a slab in our DFT code, 3 runs (40 to 88 atoms): 32 to 341 s each on 16 vCPUs (AMD EPYC, Intel Xeon).", "r²SCAN+rVV10 single point of a slab in our DFT code, 3 runs (40 to 88 atoms): 13 to 52 s each on 16 vCPUs (AMD EPYC, Intel Xeon)."]}